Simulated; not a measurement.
{"series": "Adsorption of the compounds SiX4 on bare anatase TiO₂(101)", "what_changes": "the ligands", "about": "These values are gathered from the members' own records, and the series may have further members that aren't given here. A pair of members is compared in the methods that have both. The methods disagree on it if two put it in opposite orders, each by more than any stated margin, and it's otherwise too close to tell if one is within that margin. Signs are counted likewise. A percentage is null where the mean size is within the margin. Agreement between methods doesn't show that they're right.", "quantities": [{"quantity": "adsorption energy, in eV", "methods_and_checks": ["Plane-wave PAW DFT, with one adsorbate in a periodic slab's cell. A learned potential proposed the poses, r²SCAN+rVV10 relaxed the best, and the other functionals took its lowest structure, which they relaxed again on metals and left as it was elsewhere, so another form may be lower in them. Each value is for the lowest structure found in which the adsorbate stays whole, counted from the clean slab and the free adsorbate, and is negative for binding. A member that reacted in every start, or in effect in its lowest structure, is missing. Reactions weren't searched for and no barrier was calculated, so a member with no remark on a lower product may be only metastable too. Members can also differ in their cell, as each one's coverage shows, and unlike surfaces in their slab's thickness and in how fully they're ended."], "members": [{"member": "SiH4", "note": "0.9 per nm²; H partly bonded to the surface's Ti at 2.25 Å; its class is unchecked against measurements", "r²SCAN+rVV10": -0.34, "rev-vdW-DF2": -0.28, "RPBE-D3": -0.3, "HSE06-D3": -0.43, "ωB97M-V": -0.35}, {"member": "SiF4", "note": "0.9 per nm²; F bonded to the surface's Ti at 2.10 Å; the search also met a lower product of a reaction, at -1.29 eV in r²SCAN+rVV10; its class is unchecked against measurements", "r²SCAN+rVV10": -0.81, "rev-vdW-DF2": -0.48, "RPBE-D3": -0.21, "HSE06-D3": -0.69, "ωB97M-V": -0.75}, {"member": "SiCl4", "note": "0.9 per nm²; Cl partly bonded to the surface's Ti at 3.03 Å; the search also met a lower product of a reaction, at -1.64 eV in r²SCAN+rVV10; its class is unchecked against measurements", "r²SCAN+rVV10": -0.66, "rev-vdW-DF2": -0.51, "RPBE-D3": -0.52, "HSE06-D3": -0.81, "ωB97M-V": -0.71}, {"member": "SiBr4", "note": "0.9 per nm²; Br bonded to the surface's Ti at 2.62 Å; the search also met a lower product of a reaction, at -1.66 eV in r²SCAN+rVV10; its class is unchecked against measurements", "r²SCAN+rVV10": -1.13, "rev-vdW-DF2": -0.84, "RPBE-D3": -0.63, "HSE06-D3": -1.44, "ωB97M-V": -1.11}, {"member": "SiI4", "note": "0.9 per nm²; I bonded to the surface's Ti at 2.83 Å; the search also met a lower product of a reaction, at -1.87 eV in r²SCAN+rVV10; its class is unchecked against measurements", "r²SCAN+rVV10": -1.13, "rev-vdW-DF2": -0.85, "RPBE-D3": -0.65, "HSE06-D3": -1.66, "ωB97M-V": -1.12}, {"member": "SiMe4", "note": "0.9 per nm²; H partly bonded to the surface's Ti at 2.57 Å; its class is unchecked against measurements", "r²SCAN+rVV10": -0.66, "rev-vdW-DF2": -0.51, "RPBE-D3": -0.68, "HSE06-D3": -0.78, "ωB97M-V": -0.69}, {"member": "Si(OEt)4", "note": "0.5 per nm²; O bonded to the surface's Ti at 2.31 Å; the search also met a lower product of a reaction, at -2.26 eV in r²SCAN+rVV10; its class is unchecked against measurements", "r²SCAN+rVV10": -1.75, "rev-vdW-DF2": -1.44, "RPBE-D3": -1.53, "HSE06-D3": -1.89, "ωB97M-V": -1.87}], "agreement": {"margin": 0.05, "all methods": {"on_each_member's_sign": {"agree": 7, "disagree": 0}, "on_each_pair's_order": {"agree": 14, "disagree": 3, "too_close_to_tell": 4}}, "rev-vdW-DF2 against r²SCAN+rVV10": {"on_each_member's_sign": {"agree": 7, "disagree": 0}, "on_each_pair's_order": {"agree": 17, "disagree": 0, "too_close_to_tell": 4}, "mean_difference": 0.224, "mean_absolute_difference_as_percent_of_the_mean_size": 24.2, "mean_absolute_difference_in_changes_between_members_as_percent_of_their_mean_size": 22.5}, "RPBE-D3 against r²SCAN+rVV10": {"on_each_member's_sign": {"agree": 7, "disagree": 0}, "on_each_pair's_order": {"agree": 14, "disagree": 3, "too_close_to_tell": 4}, "mean_difference": 0.28, "mean_absolute_difference_as_percent_of_the_mean_size": 30.9, "mean_absolute_difference_in_changes_between_members_as_percent_of_their_mean_size": 55.3}, "HSE06-D3 against r²SCAN+rVV10": {"on_each_member's_sign": {"agree": 7, "disagree": 0}, "on_each_pair's_order": {"agree": 17, "disagree": 2, "too_close_to_tell": 2}, "mean_difference": -0.174, "mean_absolute_difference_as_percent_of_the_mean_size": 22.5, "mean_absolute_difference_in_changes_between_members_as_percent_of_their_mean_size": 42.9}, "ωB97M-V against r²SCAN+rVV10": {"on_each_member's_sign": {"agree": 7, "disagree": 0}, "on_each_pair's_order": {"agree": 18, "disagree": 0, "too_close_to_tell": 3}, "mean_difference": -0.0171, "mean_absolute_difference_as_percent_of_the_mean_size": 4.6, "mean_absolute_difference_in_changes_between_members_as_percent_of_their_mean_size": 12.8}}}]}